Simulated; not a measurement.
{"material": "P-6m2 TaN(10-10) on R-3m KTbS₂(10-14)", "family": "metals on semiconductors and insulators", "design": {"substrate": "KTbS2", "film": "TaN P-6m2", "fit": 1}, "method": "One abrupt interface between two stoichiometric slabs in vacuum, at 0 K, with the film strained to the substrate. Each crystal was relaxed beforehand in r²SCAN+rVV10 in VASP. The learned potential PET-MAD ranked its faces and endings, and with D3 chose the arrangement, and but for a ferromagnet set the film's thinning and inner displacements and each slab's far face, which DFT holds as they are. r²SCAN+rVV10 in our DFT code (PAW, 480 eV, dipole correction) relaxed up to 6 Å on each side of the interface, and the same atoms of each slab alone, for up to three pairs of endings. The values are those of the pair with the highest work of separation less what its two cuts cost in the potential. Band edges are those of the unstrained bulk crystals in HSE06, plus any spin–orbit shift from r²SCAN in VASP, lined up by the atoms' potentials in each slab's middle, and followed to the interface along any field there.", "check_against_measurements": {"summary": "The barriers were compared with published measurements on 249 pairs, whatever face was measured and with a pair's two barriers related by its measured gap, and were 0.45 eV off for electrons and 0.53 for holes (root mean square), with the largest misses on wide gaps. Their differences between two substrates under one metal beat predicting none, though for electrons only narrowly without the gaps of over 5 eV, but those between two metals on one substrate didn't: they were 0.44 eV off against 0.38, though 70% of those measured at 0.2 eV or more had the right sign. The works were compared with those of 62 pairs, mostly from liquid drops on ceramics or glass and then raised by 28% (the median by which the solid metals' calculated surface energies exceed their liquids' measured surface tensions), and were 0.76 J/m² too high on average, most of all on nitrides, SiC and diamond, and their differences were worse than predicting none (1.04 against 0.54 J/m²). The dipole is unchecked. Where two metals' barriers were calculated to differ by 0.65 eV or more, the measured difference was typically a third of that, so a ranking of metals is the calculation's, and may not hold in real contacts. The 25 electron barriers that were calculated at 0.6 eV or less, with 1.5 eV or more for holes, were 0.5 eV too low on average. About a fifth of the library was added after this comparison: most of its magnets, ordered alloys and semimetals, every crystal of over 24 atoms, and those with Pr, Nd or a noble gas. Eleven electron barriers with those metals, seven of them Cr's, were then 0.77 eV off, or 0.43 without Cr on BN, which was 2.2 eV too low. Three more were stopped unfinished.", "properties": {"electron barrier": {"bar": "missed, with an error in a change of substrate of 0.63 eV, against a bar of 0.40 and 1.31 for predicting no change", "least_change_taken_as_resolved": "0.65 eV"}, "hole barrier": {"bar": "missed, with an error in a change of substrate of 0.80 eV, against a bar of 0.40 and 1.71 for predicting no change", "least_change_taken_as_resolved": "0.8 eV"}}, "failed": {"a barrier's change between two metals on one substrate": "an error of 0.44 eV, against a bar of 0.40 and 0.38 for predicting no change", "work of separation": "an error in a change of 1.04 J/m², against a bar of 0.45 and 0.54 for predicting no change"}}, "known_limit": "Against measurements of liquid metals on crystals with a gap, this method's works of separation did worse than predicting no change. They are those of ideal, clean faces, and can be many times the measured ones, above all on diamond, SiC and nitrides. Where our DFT code holds a lanthanide's 4f shell in the core, it uses pslibrary's PAW files with an added f projector. That projector was set by agreement with VASP, so a repeat in VASP isn't wholly independent.", "warnings": ["The 4f electrons of Tb are held in the core, as for a trivalent atom.", "Nothing tests whether the two crystals would react, or whether this interface could be grown. Other faces, endings or oxygen contents can give very different values."], "substrate": {"formula": "KTbS2", "space_group": "R-3m", "lattice_lengths_A": [4.038, 4.038, 21.829], "face": "(10-14)", "cells_in_the_ending": 1, "outer_planes_before_relaxing": "KTbS, S at 0.4 Å, KTbS at 3.1 Å", "hse06_gap_eV": 3.14, "spin_orbit_coupling_included": true, "bare_ionisation_energy_eV": 5.38, "bare_electron_affinity_eV": 2.24}, "film": {"formula": "TaN", "space_group": "P-6m2", "lattice_lengths_A": [2.931, 2.931, 2.881], "face": "(10-10)", "cells_in_the_ending": 1, "outer_planes_before_relaxing": "N, Ta at 0.8 Å, N at 2.5 Å", "bare_work_function_eV": 5.39}, "fit": "12 cells of TaN(10-10) on 3 of KTbS₂(10-14), with [0001] along [20-2-1], in 104.7 Å² and 204 atoms; the film is strained by +3.4% and +0.0% in the plane and −0.7% along its normal", "values": {"electron_barrier_eV": 1.38, "hole_barrier_eV": 1.76, "work_of_separation_J_per_m2": 0.76, "shortest_distance_across_A": 2.38, "interface_dipole_eV": 1.77}, "standard_errors": {}, "definitions": {"electron_barrier_eV": "The substrate's conduction edge less the Fermi level.", "hole_barrier_eV": "The Fermi level less the substrate's valence edge.", "work_of_separation_J_per_m2": "The energy to part the interface into two relaxed slabs, with the film still strained.", "shortest_distance_across_A": "The shortest distance between an atom of the substrate and one of the film.", "interface_dipole_eV": "How far joining raises the film's levels against the substrate's, from where a common vacuum level puts them."}, "search": ["the learned potential PET-MAD, with D3's dispersion, relaxed 32 placings, and has a work of separation of 0.72 J/m² for this one", "KTbS₂ ends, before relaxing and in one cell of its face, in KTbS, S at 0.4 Å, KTbS at 3.1 Å", "TaN ends, before relaxing and in one cell of its face, in N, Ta at 0.8 Å, N at 2.5 Å", "the potential has no spin, and was given Y in place of Tb"], "other_endings": [], "bonding": "shortest distance across 2.38 Å (Ta–S, the film's atom first); contacts within 1.17 times their covalent radii and 0.7 Å of both atoms' shortest: Ta–S 1.9 per nm² at 2.38 Å, N–Tb 2.9 per nm² at 2.50–2.76 Å, N–K 3.8 per nm² at 3.01–3.12 Å, Ta–K 1.9 per nm² at 3.41 Å", "structure": {"cell_A": [[0.0, 8.642, 0.0], [-12.115, 0.0, 0.0], [0.0, 0.0, 44.8]], "symbols": "S K Tb S S K Tb S S K Tb S S K Tb S S K Tb S S K Tb S S K Tb S S K Tb S S K Tb S S K Tb S S K Tb S S K Tb S S K Tb S S K Tb S S K Tb S S K Tb S S K Tb S S K Tb S S K Tb S S K Tb S S K Tb S Ta N Ta N Ta N Ta N Ta N Ta N Ta N Ta N Ta N Ta N Ta N Ta N Ta N Ta N Ta N Ta N Ta N Ta N Ta N Ta N Ta N Ta N Ta N Ta N Ta N Ta N Ta N Ta N Ta N Ta N Ta N Ta N Ta N Ta N Ta N Ta N Ta N Ta N Ta N Ta N Ta N Ta N Ta N Ta N Ta N Ta N Ta N Ta N Ta N Ta N Ta N Ta N Ta N Ta N Ta N Ta N Ta N Ta N Ta N Ta N", "substrate_atoms": 84, "positions_from_the_learned_potential_A": [[-6.06, 8.43, 6.83], [-8.07, 5.93, 6.84], [-8.08, 1.52, 7.21], [-6.06, 3.44, 7.18], [-4.04, 1.64, 9.86], [-6.06, 7.82, 9.93], [-6.06, 3.56, 9.93], [-8.08, 5.41, 10.11], [-6.06, 3.53, 12.71], [-8.08, 1.09, 12.88], [-8.08, 5.42, 12.88], [-6.06, 7.3, 13.06], [-4.04, 5.42, 15.65], [-6.06, 2.98, 15.83], [-6.06, 7.3, 15.83], [-8.08, 0.54, 16.01], [-6.06, 7.31, 18.59], [-8.08, 4.87, 18.77], [-8.08, 0.55, 18.77], [-6.06, 2.43, 18.95], [-4.04, 0.54, 21.52], [-6.06, 6.74, 21.78], [-6.05, 2.44, 21.72], [-8.08, 4.3, 21.84], [-6.05, 2.42, 24.43], [-8.07, 0.01, 24.66], [-8.08, 4.2, 24.62], [-6.19, 6.08, 24.9], [-2.02, 8.43, 6.83], [-4.03, 5.93, 6.84], [-4.04, 1.52, 7.21], [-2.02, 3.44, 7.18], [-12.11, 1.64, 9.86], [-2.02, 7.82, 9.93], [-2.02, 3.56, 9.93], [-4.04, 5.41, 10.11], [-2.02, 3.53, 12.71], [-4.04, 1.09, 12.88], [-4.04, 5.42, 12.88], [-2.02, 7.3, 13.06], [-0.0, 5.42, 15.65], [-2.02, 2.98, 15.83], [-2.02, 7.3, 15.83], [-4.04, 0.54, 16.01], [-2.02, 7.31, 18.59], [-4.04, 4.87, 18.77], [-4.04, 0.55, 18.77], [-2.02, 2.43, 18.95], [-12.11, 0.54, 21.52], [-2.01, 6.73, 21.65], [-2.02, 2.46, 21.73], [-4.07, 4.31, 21.89], [-2.02, 2.45, 24.38], [-4.04, 8.62, 24.7], [-4.03, 4.31, 24.69], [-2.02, 6.1, 24.56], [-10.09, 8.43, 6.83], [-12.11, 5.93, 6.84], [-0.0, 1.52, 7.21], [-10.09, 3.44, 7.18], [-8.08, 1.64, 9.86], [-10.09, 7.82, 9.93], [-10.1, 3.56, 9.93], [-0.0, 5.41, 10.11], [-10.1, 3.53, 12.71], [-12.11, 1.09, 12.88], [-12.11, 5.42, 12.88], [-10.1, 7.3, 13.06], [-8.08, 5.42, 15.65], [-10.1, 2.98, 15.83], [-10.1, 7.3, 15.83], [-12.11, 0.54, 16.01], [-10.1, 7.31, 18.59], [-12.11, 4.87, 18.77], [-12.11, 0.55, 18.77], [-10.1, 2.43, 18.95], [-8.08, 0.53, 21.52], [-10.09, 6.75, 21.78], [-10.1, 2.44, 21.72], [-12.08, 4.31, 21.89], [-10.1, 2.42, 24.43], [-0.01, 8.62, 24.69], [-0.01, 4.31, 24.69], [-9.97, 6.08, 24.9], [-0.51, 0.07, 37.97], [-2.02, 1.51, 37.18], [-2.02, 0.07, 35.49], [-3.54, 1.51, 34.65], [-0.51, 0.07, 32.98], [-2.02, 1.51, 32.14], [-2.02, 0.07, 30.49], [-3.54, 1.51, 29.69], [-3.52, 0.07, 27.98], [-2.02, 1.47, 27.36], [-9.59, 0.07, 37.97], [-11.11, 1.51, 37.18], [-11.11, 0.07, 35.49], [-0.51, 1.51, 34.65], [-9.6, 0.07, 32.98], [-11.11, 1.51, 32.14], [-11.1, 0.06, 30.47], [-0.5, 1.51, 29.69], [-0.52, 0.07, 27.98], [-11.14, 1.48, 27.32], [-6.57, 0.07, 37.97], [-8.08, 1.51, 37.18], [-8.08, 0.07, 35.49], [-9.6, 1.51, 34.65], [-6.57, 0.07, 32.98], [-8.08, 1.51, 32.14], [-8.08, 0.06, 30.46], [-9.59, 1.52, 29.63], [-9.61, 0.07, 27.93], [-8.08, 1.49, 27.28], [-3.54, 0.07, 37.97], [-5.05, 1.51, 37.18], [-5.05, 0.07, 35.49], [-6.57, 1.51, 34.65], [-3.54, 0.07, 32.98], [-5.05, 1.51, 32.14], [-5.05, 0.06, 30.47], [-6.57, 1.52, 29.63], [-6.55, 0.07, 27.93], [-5.02, 1.48, 27.32], [-0.51, 2.95, 37.97], [-2.02, 4.39, 37.18], [-2.02, 2.95, 35.49], [-3.54, 4.39, 34.65], [-0.51, 2.95, 32.98], [-2.02, 4.39, 32.14], [-2.02, 2.95, 30.47], [-3.54, 4.39, 29.64], [-3.51, 2.92, 27.93], [-2.03, 4.36, 27.28], [-9.59, 2.95, 37.97], [-11.11, 4.39, 37.18], [-11.11, 2.95, 35.49], [-0.51, 4.39, 34.65], [-9.6, 2.95, 32.98], [-11.11, 4.39, 32.14], [-11.1, 2.96, 30.44], [-0.5, 4.39, 29.64], [-0.54, 2.92, 27.92], [-11.24, 4.35, 27.15], [-6.57, 2.95, 37.97], [-8.08, 4.39, 37.18], [-8.08, 2.95, 35.49], [-9.6, 4.39, 34.65], [-6.57, 2.95, 32.98], [-8.08, 4.39, 32.14], [-8.08, 2.96, 30.41], [-9.59, 4.39, 29.53], [-9.62, 2.92, 27.81], [-8.08, 4.33, 27.05], [-3.54, 2.95, 37.97], [-5.05, 4.39, 37.18], [-5.05, 2.95, 35.49], [-6.57, 4.39, 34.65], [-3.54, 2.95, 32.98], [-5.05, 4.39, 32.14], [-5.06, 2.96, 30.44], [-6.57, 4.39, 29.53], [-6.54, 2.92, 27.81], [-4.92, 4.35, 27.15], [-0.51, 5.83, 37.97], [-2.02, 7.27, 37.18], [-2.02, 5.83, 35.49], [-3.54, 7.27, 34.65], [-0.51, 5.83, 32.98], [-2.02, 7.27, 32.14], [-2.02, 5.83, 30.47], [-3.54, 7.26, 29.69], [-3.49, 5.84, 27.91], [-2.02, 7.3, 27.38], [-9.59, 5.83, 37.97], [-11.11, 7.27, 37.18], [-11.11, 5.83, 35.49], [-0.51, 7.27, 34.65], [-9.6, 5.83, 32.98], [-11.11, 7.27, 32.14], [-11.09, 5.83, 30.43], [-0.5, 7.26, 29.69], [-0.55, 5.84, 27.9], [-11.17, 7.31, 27.31], [-6.57, 5.83, 37.97], [-8.08, 7.27, 37.18], [-8.08, 5.83, 35.49], [-9.6, 7.27, 34.65], [-6.57, 5.83, 32.98], [-8.08, 7.27, 32.14], [-8.08, 5.83, 30.39], [-9.59, 7.26, 29.62], [-9.64, 5.86, 27.59], [-8.08, 7.32, 27.24], [-3.54, 5.83, 37.97], [-5.05, 7.27, 37.18], [-5.05, 5.83, 35.49], [-6.57, 7.27, 34.65], [-3.54, 5.83, 32.98], [-5.05, 7.27, 32.14], [-5.07, 5.83, 30.43], [-6.57, 7.26, 29.62], [-6.52, 5.85, 27.6], [-4.99, 7.31, 27.31]], "relaxed_positions_A": [[-6.06, 8.43, 6.83], [-8.07, 5.93, 6.84], [-8.08, 1.52, 7.21], [-6.06, 3.44, 7.18], [-4.04, 1.64, 9.86], [-6.06, 7.82, 9.93], [-6.06, 3.56, 9.93], [-8.08, 5.41, 10.11], [-6.06, 3.53, 12.71], [-8.08, 1.09, 12.88], [-8.08, 5.42, 12.88], [-6.06, 7.3, 13.06], [-4.04, 5.42, 15.65], [-6.06, 2.98, 15.83], [-6.06, 7.3, 15.83], [-8.08, 0.54, 16.01], [-6.06, 7.31, 18.59], [-8.08, 4.87, 18.77], [-8.08, 0.55, 18.77], [-6.06, 2.43, 18.95], [-4.03, 0.52, 21.54], [-6.06, 6.74, 21.69], [-6.04, 2.4, 21.7], [-8.08, 4.28, 21.89], [-5.99, 2.37, 24.42], [-8.08, 0.07, 24.76], [-8.08, 4.0, 24.62], [-6.21, 6.09, 24.76], [-2.02, 8.43, 6.83], [-4.03, 5.93, 6.84], [-4.04, 1.52, 7.21], [-2.02, 3.44, 7.18], [-12.11, 1.64, 9.86], [-2.02, 7.82, 9.93], [-2.02, 3.56, 9.93], [-4.04, 5.41, 10.11], [-2.02, 3.53, 12.71], [-4.04, 1.09, 12.88], [-4.04, 5.42, 12.88], [-2.02, 7.3, 13.06], [0.0, 5.42, 15.65], [-2.02, 2.98, 15.83], [-2.02, 7.3, 15.83], [-4.04, 0.54, 16.01], [-2.02, 7.31, 18.59], [-4.04, 4.87, 18.77], [-4.04, 0.55, 18.77], [-2.02, 2.43, 18.95], [-12.12, 0.52, 21.54], [-2.02, 6.72, 21.66], [-2.02, 2.42, 21.71], [-4.06, 4.3, 21.92], [-2.02, 2.42, 24.43], [-4.01, 8.61, 24.77], [-3.97, 4.27, 24.68], [-2.02, 6.11, 24.61], [-10.09, 8.43, 6.83], [-12.11, 5.93, 6.84], [-0.0, 1.52, 7.21], [-10.09, 3.44, 7.18], [-8.08, 1.64, 9.86], [-10.09, 7.82, 9.93], [-10.1, 3.56, 9.93], [-0.0, 5.41, 10.11], [-10.1, 3.53, 12.71], [-12.11, 1.09, 12.88], [-12.11, 5.42, 12.88], [-10.1, 7.3, 13.06], [-8.08, 5.42, 15.65], [-10.1, 2.98, 15.83], [-10.1, 7.3, 15.83], [-12.11, 0.54, 16.01], [-10.1, 7.31, 18.59], [-12.11, 4.87, 18.77], [-12.11, 0.55, 18.77], [-10.1, 2.43, 18.95], [-8.08, 0.51, 21.54], [-10.09, 6.74, 21.69], [-10.11, 2.4, 21.7], [-12.09, 4.3, 21.91], [-10.16, 2.37, 24.42], [-0.03, 8.61, 24.77], [-0.07, 4.27, 24.68], [-9.94, 6.09, 24.76], [-0.51, 0.12, 38.12], [-2.02, 1.56, 37.34], [-2.02, 0.12, 35.65], [-3.54, 1.56, 34.81], [-0.51, 0.12, 33.13], [-2.02, 1.56, 32.3], [-2.02, 0.12, 30.64], [-3.54, 1.56, 29.83], [-3.52, 0.1, 28.14], [-2.02, 1.52, 27.53], [-9.59, 0.12, 38.12], [-11.11, 1.56, 37.34], [-11.11, 0.12, 35.65], [-0.51, 1.56, 34.81], [-9.59, 0.12, 33.13], [-11.11, 1.56, 32.3], [-11.09, 0.12, 30.64], [-0.5, 1.56, 29.83], [-0.52, 0.1, 28.14], [-11.1, 1.52, 27.49], [-6.57, 0.12, 38.12], [-8.08, 1.56, 37.34], [-8.08, 0.12, 35.65], [-9.6, 1.56, 34.81], [-6.57, 0.12, 33.13], [-8.08, 1.56, 32.3], [-8.08, 0.12, 30.64], [-9.58, 1.57, 29.79], [-9.6, 0.1, 28.15], [-8.08, 1.5, 27.46], [-3.54, 0.12, 38.12], [-5.05, 1.56, 37.34], [-5.05, 0.12, 35.65], [-6.57, 1.56, 34.81], [-3.54, 0.12, 33.13], [-5.05, 1.56, 32.3], [-5.06, 0.12, 30.64], [-6.57, 1.57, 29.79], [-6.56, 0.1, 28.15], [-5.06, 1.52, 27.49], [-0.51, 3.0, 38.12], [-2.02, 4.44, 37.34], [-2.02, 3.0, 35.65], [-3.54, 4.44, 34.81], [-0.51, 3.0, 33.13], [-2.02, 4.44, 32.3], [-2.02, 3.0, 30.62], [-3.56, 4.45, 29.77], [-3.52, 2.97, 28.09], [-2.02, 4.41, 27.43], [-9.59, 3.0, 38.12], [-11.11, 4.44, 37.34], [-11.11, 3.0, 35.65], [-0.51, 4.44, 34.81], [-9.59, 3.0, 33.13], [-11.11, 4.44, 32.3], [-11.09, 3.01, 30.61], [-0.48, 4.45, 29.77], [-0.53, 2.97, 28.09], [-11.2, 4.41, 27.26], [-6.57, 3.0, 38.12], [-8.08, 4.44, 37.34], [-8.08, 3.0, 35.65], [-9.6, 4.44, 34.81], [-6.57, 3.0, 33.13], [-8.08, 4.44, 32.3], [-8.08, 3.01, 30.6], [-9.58, 4.4, 29.79], [-9.6, 2.97, 28.04], [-8.08, 4.36, 27.09], [-3.54, 3.0, 38.12], [-5.05, 4.44, 37.34], [-5.05, 3.0, 35.65], [-6.57, 4.44, 34.81], [-3.54, 3.0, 33.13], [-5.05, 4.44, 32.3], [-5.07, 3.01, 30.61], [-6.58, 4.4, 29.79], [-6.55, 2.97, 28.04], [-4.95, 4.41, 27.26], [-0.51, 5.88, 38.12], [-2.02, 7.32, 37.34], [-2.02, 5.88, 35.65], [-3.54, 7.32, 34.81], [-0.51, 5.88, 33.13], [-2.02, 7.32, 32.3], [-2.02, 5.87, 30.62], [-3.56, 7.29, 29.81], [-3.49, 5.87, 28.08], [-2.02, 7.33, 27.51], [-9.59, 5.88, 38.12], [-11.11, 7.32, 37.34], [-11.11, 5.88, 35.65], [-0.51, 7.32, 34.81], [-9.59, 5.88, 33.13], [-11.11, 7.32, 32.3], [-11.05, 5.88, 30.59], [-0.49, 7.29, 29.81], [-0.56, 5.87, 28.08], [-11.15, 7.32, 27.42], [-6.57, 5.88, 38.12], [-8.08, 7.32, 37.34], [-8.08, 5.88, 35.65], [-9.6, 7.32, 34.81], [-6.57, 5.88, 33.13], [-8.08, 7.32, 32.3], [-8.08, 5.89, 30.58], [-9.58, 7.38, 29.87], [-9.73, 5.91, 27.12], [-8.08, 7.25, 27.39], [-3.54, 5.88, 38.12], [-5.05, 7.32, 37.34], [-5.05, 5.88, 35.65], [-6.57, 7.32, 34.81], [-3.54, 5.88, 33.13], [-5.05, 7.32, 32.3], [-5.1, 5.88, 30.59], [-6.58, 7.38, 29.87], [-6.43, 5.91, 27.12], [-5.01, 7.32, 27.42]], "largest_force_eV_per_A": 0.078}, "run_times": ["structure search with the learned potential PET-MAD and D3 (204 atoms): 177 s on 16 vCPUs (Intel Xeon).", "r²SCAN+rVV10 potentials and edges of a bulk crystal in our DFT code (4 atoms): 4 s on 16 vCPUs (AMD EPYC).", "HSE06 band edges of a bulk crystal in our DFT code (4 atoms): 38 s on 16 vCPUs (Intel Xeon).", "r²SCAN+rVV10 relaxation of a slab in our DFT code, 3 runs (84 to 204 atoms): 52 to 692 s each on 16 vCPUs (AMD EPYC).", "r²SCAN+rVV10 single point of a slab in our DFT code (204 atoms): 354 s on 60 vCPUs (AMD EPYC).", "r²SCAN+rVV10 single point of a slab in our DFT code, 2 runs (84 to 120 atoms): 91 to 111 s each on 16 vCPUs (AMD EPYC, Intel Xeon)."]}